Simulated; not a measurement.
{"material": "C2/m Ni₃Sn₄(100) on I4₁/a AgTcO₄(101)", "family": "metals on semiconductors and insulators", "design": {"substrate": "AgTcO4", "film": "Ni3Sn4", "fit": 1}, "method": "One abrupt interface between two stoichiometric slabs in vacuum, at 0 K, with the film strained to the substrate. Indices are on the axes of each space group's standard setting. Each crystal was relaxed beforehand in r²SCAN+rVV10 in VASP. The learned potential PET-MAD ranked its faces and endings, and with D3 chose the arrangement, and but for magnetic metals and some other magnets set the film's thinning and inner displacements and each slab's far face, which DFT holds as they are. r²SCAN+rVV10 in our DFT code (PAW, 480 eV, dipole correction) relaxed up to 6 Å on each side of the interface, and the same atoms of each slab alone, for up to three pairs of endings. The values are those of the pair with the highest work of separation less the cost of its two cuts, which is the potential's less what the bare slabs gain in DFT. That pair's bare film is then compared, by its shape, with a table, made once beforehand, of the substrates that this library's calculations relaxed for the same cut of its face. Here the most like of them lies clearly above the lowest in a cell that tiles this one, of those with no more paired anions. So the film is also started from that lowest slab, strained to fit, and relaxed and run in the same way as the search's. It ends 0.46 J/m² lower, so the work of separation, the film's bare levels and the dipole are that film's. Band edges are those of the unstrained bulk crystals in HSE06, plus any spin–orbit shift, lined up by the atoms' potentials in each slab's middle, and followed to the interface along any field there. The spin–orbit shifts of AgTcO₄ are from r²SCAN in VASP.", "check_against_measurements": {"summary": "The barriers were compared with published measurements on 249 pairs, whatever face was measured and with a pair's two barriers related by its measured gap, and were 0.45 eV off for electrons and 0.53 for holes (root mean square), with the largest misses on wide gaps. Their differences between two substrates under one metal beat predicting none, though for electrons only narrowly without the gaps of over 5 eV, but those between two metals on one substrate didn't: they were 0.44 eV off against 0.38, though 70% of those measured at 0.2 eV or more had the right sign. The works were compared with those of 62 pairs, mostly from liquid drops on ceramics or glass and then raised by 28% (the median by which the solid metals' calculated surface energies exceed their liquids' measured surface tensions), and were 0.76 J/m² too high on average, most of all on nitrides, SiC and diamond, and their differences were worse than predicting none (1.04 against 0.54 J/m²). The dipole is unchecked. Where two metals' barriers were calculated to differ by 0.65 eV or more, the measured difference was typically a third of that, so a ranking of metals is the calculation's, and may not hold in real contacts. The 25 electron barriers that were calculated at 0.6 eV or less, with 1.5 eV or more for holes, were 0.5 eV too low on average. About a fifth of the library was added after this comparison: most of its magnets, ordered alloys and semimetals, every crystal of over 24 atoms, and those with Pr, Nd or a noble gas. Eleven electron barriers with those metals, seven of them Cr's, were then 0.77 eV off, or 0.43 without Cr on BN, which was 2.2 eV too low. Three more were stopped unfinished.", "properties": {"electron barrier": {"bar": "missed, with an error in a change of substrate of 0.63 eV, against a bar of 0.40 and 1.31 for predicting no change", "least_change_taken_as_resolved": "0.65 eV"}, "hole barrier": {"bar": "missed, with an error in a change of substrate of 0.80 eV, against a bar of 0.40 and 1.71 for predicting no change", "least_change_taken_as_resolved": "0.8 eV"}}, "failed": {"a barrier's change between two metals on one substrate": "an error of 0.44 eV, against a bar of 0.40 and 0.38 for predicting no change", "work of separation": "an error in a change of 1.04 J/m², against a bar of 0.45 and 0.54 for predicting no change"}}, "known_limit": "Against measurements of liquid metals on crystals with a gap, this method's works of separation did worse than predicting no change. They are those of ideal, clean faces, and can be many times the measured ones, above all on diamond, SiC and nitrides. Our DFT code often warns that a k-mesh, which is shifted off Γ, lacks the crystal's symmetry. For 107 bulk crystals with that warning, the HSE06 gaps were within 0.1 eV of VASP's. Its effect on the slabs is untested.", "warnings": ["Nothing tests how far the two crystals would react in time, or whether this interface could be grown. Other faces, endings or oxygen contents can give very different values."], "caution": "Some of these results are doubtful; see the notes after them.", "substrate": {"formula": "AgTcO4", "space_group": "I4_1/a", "lattice_lengths_A": [5.227, 5.227, 11.446], "face": "(101)", "cells_in_the_ending": 1, "outer_planes_before_relaxing": "AgO, O at 0.5 Å, O at 0.9 Å, TcO at 1.3 Å", "on_the_relaxed_bare_face": "each element's outermost atom lies at a depth of 0.0 Å for O, 0.4 Å for Ag and 1.1 Å for Tc", "hse06_gap_eV": 2.5, "r2scan_rvv10_gap_without_spin_orbit_coupling_eV": 1.58, "spin_orbit_coupling_included": true, "bare_ionisation_energy_eV": 7.29, "bare_electron_affinity_eV": 4.79}, "film": {"formula": "Ni3Sn4", "space_group": "C2/m", "lattice_lengths_A": [12.135, 4.041, 5.201], "face": "(100)", "cells_in_the_ending": 1, "outer_planes_before_relaxing": "Ni, Sn at 0.8 Å, Sn at 2.0 Å, Ni at 2.5 Å", "on_the_relaxed_bare_face": "each element's outermost atom lies at a depth of 0.0 Å for Ni and 0.2 Å for Sn", "note": "The lattice lengths are the unstrained crystal's, and the bare levels the strained film's.", "bare_work_function_eV": 4.51}, "fit": "3 cells of Ni₃Sn₄(100) on 2 of AgTcO₄(101), with [001] along [010], in 65.8 Å² and 162 atoms; the film is strained by +3.8% and +0.5% in the plane and −1.6% along its normal", "values": {"electron_barrier_eV": 0.29, "hole_barrier_eV": 2.22, "work_of_separation_J_per_m2": 1.14, "shortest_distance_across_A": 1.77, "interface_dipole_eV": -0.57}, "standard_errors": {"electron_barrier_eV": 0.2, "hole_barrier_eV": 0.2, "interface_dipole_eV": 0.2}, "definitions": {"electron_barrier_eV": "The substrate's conduction edge less the Fermi level.", "hole_barrier_eV": "The Fermi level less the substrate's valence edge.", "work_of_separation_J_per_m2": "The energy to part the interface into two relaxed slabs, with the film still strained.", "shortest_distance_across_A": "The shortest distance between an atom of the substrate and one of the film.", "interface_dipole_eV": "How far joining raises the film's levels against the substrate's, from where a common vacuum level puts them.", "standard_errors": "Rough allowances for tied endings, a field in a slab, charge in r²SCAN's bands or a semimetal's gap on the k-mesh. They aren't statistical, and leave out the method's own error."}, "search": ["the learned potential PET-MAD, with D3's dispersion, relaxed 120 placings of 6 pairs of endings, and has a work of separation of 1.63 J/m² for this one, against its own bare slabs", "AgTcO₄ ends, before relaxing and in one cell of its face, in AgO, O at 0.5 Å, O at 0.9 Å, TcO at 1.3 Å", "Ni₃Sn₄ ends, before relaxing and in one cell of its face, in Ni, Sn at 0.8 Å, Sn at 2.0 Å, Ni at 2.5 Å"], "other_endings": ["with Ni₃Sn₄ ending in Sn, Ni at 0.8 Å, Sn at 1.7 Å, Sn at 2.9 Å, the search's own cells rank 0.46 J/m² behind in the same DFT, and that pair was taken no further", "with AgTcO₄ ending in O, TcO at 1.4 Å, O at 2.2 Å, AgO at 2.6 Å, the search's own cells rank 0.56 J/m² behind in the same DFT, and that pair was taken no further"], "bonding": "shortest distance across 1.77 Å (Ni–O, the film's atom first); contacts within 1.17 times their covalent radii and 0.7 Å of both atoms' shortest: Ni–O 4.6 per nm² at 1.77–1.86 Å, Sn–O 1.5 per nm² at 2.30 Å, Sn–Ag 7.6 per nm² at 2.81–3.27 Å", "structure": {"cell_A": [[5.227, 0.0, 0.0], [0.0, 12.583, 0.0], [0.0, 0.0, 48.0]], "symbols": "Ag O O O Tc O O Tc O O O Ag Ag O O O Tc O O Tc O O O Ag Ag O O O Tc O O Tc O O O Ag Ag O O O Tc O O Tc O O O Ag Ag O O O Tc O O Tc O O O Ag Ag O O O Tc O O Tc O O O Ag Ag O O O Tc O O Tc O O O Ag Ag O O O Tc O O Tc O O O Ag Ag O O O Tc O O Tc O O O Ag Ag O O O Tc O O Tc O O O Ag Sn Sn Ni Ni Sn Sn Ni Sn Sn Ni Ni Sn Sn Ni Sn Sn Ni Ni Sn Sn Ni Sn Sn Ni Ni Sn Sn Ni Sn Sn Ni Ni Sn Sn Ni Sn Sn Ni Ni Sn Sn Ni", "substrate_atoms": 120, "positions_from_the_learned_potential_A": [[5.21, 5.51, 7.18], [1.43, 3.67, 6.77], [3.08, 1.43, 7.09], [0.54, 0.53, 7.7], [2.51, 2.87, 7.84], [3.87, 3.89, 8.14], [1.42, 5.24, 9.09], [5.19, 0.22, 9.27], [1.72, 2.48, 9.33], [4.38, 1.58, 9.97], [3.9, 6.0, 10.27], [5.16, 3.86, 10.45], [2.56, 1.35, 11.58], [1.39, 5.56, 11.78], [3.34, 3.6, 12.13], [0.73, 2.75, 12.52], [2.61, 4.98, 12.85], [3.84, 6.17, 13.11], [4.0, 1.2, 13.77], [0.0, 2.38, 14.03], [1.88, 4.62, 14.36], [4.5, 3.77, 14.75], [1.23, 1.81, 15.1], [0.0, 6.07, 15.22], [2.61, 3.47, 16.41], [4.0, 1.44, 16.53], [3.34, 5.77, 16.89], [0.73, 4.92, 17.27], [0.0, 0.86, 17.6], [1.23, 2.05, 17.86], [4.0, 3.37, 18.53], [0.0, 4.55, 18.79], [4.5, 0.49, 19.12], [4.5, 5.94, 19.5], [1.23, 3.98, 19.85], [2.61, 1.95, 19.98], [2.61, 5.64, 21.17], [4.0, 3.61, 21.29], [0.73, 1.65, 21.64], [3.34, 0.8, 22.03], [0.0, 3.03, 22.35], [1.23, 4.22, 22.62], [4.0, 5.54, 23.28], [2.61, 0.43, 23.54], [4.5, 2.67, 23.87], [1.88, 1.82, 24.26], [1.22, 6.14, 24.64], [2.56, 4.14, 24.7], [5.15, 1.51, 25.96], [4.03, 5.72, 26.13], [0.47, 3.61, 27.07], [3.01, 3.21, 26.81], [5.1, 5.21, 27.38], [3.77, 0.12, 27.39], [1.31, 1.27, 28.25], [2.36, 2.65, 28.31], [4.31, 5.24, 28.96], [1.8, 3.8, 29.57], [3.81, 2.14, 29.17], [0.59, 12.41, 29.98], [2.6, 11.8, 7.18], [4.04, 9.96, 6.77], [0.46, 7.72, 7.09], [3.15, 6.83, 7.7], [5.12, 9.16, 7.84], [1.26, 10.18, 8.14], [4.03, 11.53, 9.09], [2.57, 6.51, 9.27], [4.34, 8.77, 9.33], [1.76, 7.87, 9.97], [1.28, 12.29, 10.27], [2.55, 10.15, 10.45], [5.18, 7.64, 11.58], [4.01, 11.85, 11.78], [0.73, 9.89, 12.13], [3.34, 9.04, 12.52], [0.0, 11.28, 12.85], [1.23, 12.46, 13.11], [1.39, 7.49, 13.77], [2.61, 8.67, 14.03], [4.5, 10.91, 14.36], [1.88, 10.06, 14.75], [3.84, 8.1, 15.1], [2.61, 12.36, 15.22], [0.0, 9.76, 16.41], [1.39, 7.73, 16.53], [0.73, 12.06, 16.89], [3.34, 11.21, 17.27], [2.61, 7.16, 17.6], [3.84, 8.34, 17.86], [1.39, 9.66, 18.53], [2.61, 10.84, 18.79], [1.88, 6.79, 19.12], [1.88, 12.23, 19.5], [3.84, 10.27, 19.85], [0.0, 8.24, 19.98], [0.0, 11.93, 21.17], [1.39, 9.9, 21.29], [3.34, 7.94, 21.64], [0.73, 7.09, 22.03], [2.61, 9.33, 22.35], [3.84, 10.51, 22.62], [1.39, 11.83, 23.28], [0.0, 6.72, 23.54], [1.88, 8.96, 23.87], [4.5, 8.11, 24.26], [3.84, 12.46, 24.62], [0.01, 10.41, 24.69], [2.61, 7.74, 25.91], [1.38, 12.03, 26.04], [3.44, 10.12, 26.36], [0.81, 9.16, 26.72], [2.63, 11.47, 27.09], [1.25, 6.25, 27.51], [3.95, 7.82, 28.01], [5.21, 8.96, 28.22], [1.87, 11.0, 28.58], [4.48, 10.41, 28.94], [1.07, 8.33, 29.41], [1.8, 6.19, 29.93], [3.91, 3.9, 41.23], [0.88, 1.8, 40.3], [3.45, 1.8, 39.57], [4.98, 3.9, 38.82], [2.35, 3.89, 38.43], [4.72, 1.8, 37.24], [0.85, 3.89, 36.39], [2.23, 6.0, 35.56], [4.52, 3.9, 34.44], [1.88, 3.91, 33.87], [3.43, 6.0, 33.2], [0.79, 1.77, 32.61], [3.12, 3.88, 31.58], [4.28, 1.78, 30.85], [3.91, 8.09, 41.23], [0.88, 5.99, 40.3], [3.45, 5.99, 39.57], [4.98, 8.09, 38.82], [2.35, 8.09, 38.43], [4.72, 5.99, 37.24], [0.85, 8.09, 36.39], [2.23, 10.17, 35.56], [4.54, 8.09, 34.42], [1.91, 8.07, 33.84], [3.41, 10.18, 33.18], [0.79, 6.01, 32.57], [3.27, 8.1, 31.51], [4.33, 5.9, 30.7], [3.91, 12.29, 41.23], [0.88, 10.19, 40.3], [3.45, 10.18, 39.57], [4.98, 12.28, 38.82], [2.35, 12.28, 38.43], [4.72, 10.18, 37.24], [0.85, 12.28, 36.39], [2.22, 1.8, 35.59], [4.52, 12.26, 34.42], [1.89, 12.27, 33.94], [3.39, 1.78, 33.26], [0.82, 10.18, 32.56], [3.02, 12.3, 31.54], [4.31, 10.29, 30.78]], "relaxed_positions_A": [[5.21, 5.51, 7.18], [1.43, 3.67, 6.77], [3.08, 1.43, 7.09], [0.54, 0.53, 7.7], [2.51, 2.87, 7.84], [3.87, 3.89, 8.14], [1.42, 5.24, 9.09], [5.19, 0.22, 9.27], [1.72, 2.48, 9.33], [4.38, 1.58, 9.97], [3.9, 6.0, 10.27], [5.16, 3.86, 10.45], [2.56, 1.35, 11.58], [1.39, 5.56, 11.78], [3.34, 3.6, 12.13], [0.73, 2.75, 12.52], [2.61, 4.98, 12.85], [3.84, 6.17, 13.11], [4.0, 1.2, 13.77], [0.0, 2.38, 14.03], [1.88, 4.62, 14.36], [4.5, 3.77, 14.75], [1.23, 1.81, 15.1], [0.0, 6.07, 15.22], [2.61, 3.47, 16.41], [4.0, 1.44, 16.53], [3.34, 5.77, 16.89], [0.73, 4.92, 17.27], [0.0, 0.86, 17.6], [1.23, 2.05, 17.86], [4.0, 3.37, 18.53], [0.0, 4.55, 18.79], [4.5, 0.49, 19.12], [4.5, 5.94, 19.5], [1.23, 3.98, 19.85], [2.61, 1.95, 19.98], [2.61, 5.64, 21.17], [4.0, 3.61, 21.29], [0.73, 1.65, 21.64], [3.34, 0.8, 22.03], [0.0, 3.03, 22.35], [1.23, 4.22, 22.62], [4.0, 5.54, 23.28], [2.61, 0.43, 23.54], [4.5, 2.67, 23.87], [1.88, 1.82, 24.26], [1.22, 6.14, 24.62], [2.58, 4.14, 24.73], [5.15, 1.51, 25.96], [4.03, 5.74, 26.11], [0.52, 3.61, 27.04], [3.08, 3.3, 26.85], [5.07, 5.19, 27.37], [3.78, 0.15, 27.34], [1.27, 1.28, 28.19], [2.31, 2.67, 28.29], [4.32, 5.25, 28.96], [1.77, 3.79, 29.59], [3.72, 2.11, 29.18], [0.56, 12.42, 29.95], [2.6, 11.8, 7.18], [4.04, 9.96, 6.77], [0.46, 7.72, 7.09], [3.15, 6.83, 7.7], [5.12, 9.16, 7.84], [1.26, 10.18, 8.14], [4.03, 11.53, 9.09], [2.57, 6.51, 9.27], [4.34, 8.77, 9.33], [1.76, 7.87, 9.97], [1.28, 12.29, 10.27], [2.55, 10.15, 10.45], [5.18, 7.64, 11.58], [4.01, 11.85, 11.78], [0.73, 9.89, 12.13], [3.34, 9.04, 12.52], [0.0, 11.28, 12.85], [1.23, 12.46, 13.11], [1.39, 7.49, 13.77], [2.61, 8.67, 14.03], [4.5, 10.91, 14.36], [1.88, 10.06, 14.75], [3.84, 8.1, 15.1], [2.61, 12.36, 15.22], [0.0, 9.76, 16.41], [1.39, 7.73, 16.53], [0.73, 12.06, 16.89], [3.34, 11.21, 17.27], [2.61, 7.16, 17.6], [3.84, 8.34, 17.86], [1.39, 9.66, 18.53], [2.61, 10.84, 18.79], [1.88, 6.79, 19.12], [1.88, 12.23, 19.5], [3.84, 10.27, 19.85], [0.0, 8.24, 19.98], [0.0, 11.93, 21.17], [1.39, 9.9, 21.29], [3.34, 7.94, 21.64], [0.73, 7.09, 22.03], [2.61, 9.33, 22.35], [3.84, 10.51, 22.62], [1.39, 11.83, 23.28], [0.0, 6.72, 23.54], [1.88, 8.96, 23.87], [4.5, 8.11, 24.26], [3.85, 12.45, 24.6], [0.02, 10.41, 24.69], [2.64, 7.75, 25.95], [1.39, 12.04, 26.0], [3.46, 10.13, 26.34], [0.83, 9.18, 26.67], [2.64, 11.49, 27.05], [1.21, 6.24, 27.5], [3.99, 7.85, 28.03], [5.26, 8.99, 28.2], [1.92, 11.02, 28.54], [4.55, 10.45, 28.93], [1.14, 8.39, 29.37], [1.73, 6.22, 29.93], [3.91, 3.88, 41.23], [0.88, 1.78, 40.3], [3.46, 1.78, 39.57], [4.99, 3.88, 38.81], [2.36, 3.88, 38.42], [4.72, 1.78, 37.24], [0.86, 3.88, 36.39], [2.24, 5.98, 35.52], [4.51, 3.88, 34.42], [1.86, 3.9, 33.87], [3.42, 5.98, 33.15], [0.78, 1.73, 32.6], [3.0, 3.85, 31.53], [4.28, 1.8, 30.83], [3.91, 8.08, 41.23], [0.88, 5.98, 40.3], [3.46, 5.98, 39.57], [4.99, 8.08, 38.81], [2.36, 8.07, 38.42], [4.72, 5.98, 37.24], [0.86, 8.07, 36.39], [2.23, 10.16, 35.53], [4.53, 8.09, 34.41], [1.89, 8.07, 33.84], [3.4, 10.18, 33.14], [0.77, 6.0, 32.55], [3.19, 8.1, 31.48], [4.27, 5.87, 30.69], [3.91, 12.27, 41.23], [0.88, 10.17, 40.3], [3.46, 10.17, 39.57], [4.99, 12.27, 38.81], [2.36, 12.27, 38.42], [4.72, 10.17, 37.24], [0.86, 12.27, 36.39], [2.23, 1.79, 35.56], [4.53, 12.24, 34.41], [1.89, 12.25, 33.97], [3.39, 1.77, 33.22], [0.8, 10.18, 32.52], [2.93, 12.32, 31.51], [4.25, 10.31, 30.76]], "largest_force_eV_per_A": 0.026}, "notes_on_the_results": {"warnings": ["The Fermi level has reached r²SCAN's own conduction band, whose carriers hold it back, so the barriers are less sure. The edges are read just behind the relaxed atoms.", "Alone, the slab of Ni₃Sn₄ has rearranged, moving an atom of Ni by 2.5 Å. Its bare levels are that slab's, and the work is measured against it.", "The joined cell is the search's own, and wasn't started again from the lower bare film, so it may not be the lowest. A lower one would have a higher work, and could have another line-up and dipole.", "The comparison with measurements had each search's own bare slabs and joined cell, so it doesn't test a work that is found this way."]}, "run_times": ["structure search with the learned potential PET-MAD and D3 (162 atoms): 1,003 s on 16 vCPUs (AMD EPYC).", "r²SCAN+rVV10 potentials and edges of a bulk crystal in our DFT code (12 atoms): 7 s on 16 vCPUs (AMD EPYC).", "HSE06 band edges of a bulk crystal in our DFT code (12 atoms): 22 s on 16 vCPUs (Intel Xeon).", "r²SCAN+rVV10 relaxation of a slab in our DFT code, 7 runs (42 to 162 atoms): 93 to 1,469 s each on 16 vCPUs (AMD EPYC).", "r²SCAN+rVV10 single point of a slab in our DFT code, 3 runs (162 atoms): 461 to 558 s each on 60 vCPUs (Intel Xeon).", "r²SCAN+rVV10 single point of a slab in our DFT code, 4 runs (42 to 120 atoms): 49 to 320 s each on 16 vCPUs (AMD EPYC, Intel Xeon).", "r²SCAN+rVV10 relaxation of the film that starts from the table's slab in our DFT code (42 atoms): 103 s on 16 vCPUs (Intel Xeon).", "r²SCAN+rVV10 single point of the film that starts from the table's slab in our DFT code (42 atoms): 197 s on 16 vCPUs (Intel Xeon).", "HSE06 band edges of AgTcO₄, at listed points and over the zone, in our DFT code (12 atoms): 28 s on 16 vCPUs (Intel Xeon)."]}